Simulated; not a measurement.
{"subject": "a clean grain boundary", "material": "C (diamond)", "boundary": "Σ3 (11-1)/(-1-15)[1-10] asymmetric tilt boundary", "method": "Plane-wave PAW DFT in our DFT code, at 0 K, without vibrations or spin–orbit coupling. The cell is a periodic bicrystal of 144 atoms, with two equivalent boundaries about 13 Å apart. r²SCAN relaxed its atoms (to 0.01 eV/Å, from a shaken start in place of the program's test for saddles) and its third vector, with the other two held at r²SCAN's bulk lattice. The boundary's energy is the bicrystal's excess over the perfect crystal, on the same k-points in the plane. The work of separation is the energy to part one boundary into two faces in the same repeat, so it has no plastic work and no larger reconstruction. The faces are as the cut leaves them, and may keep part of the boundary. r²SCAN relaxed the faces on a coarser mesh, and their energy is on the bicrystal's. The values in HSE06 and PBEsol are single points on r²SCAN's structures, scaled evenly to each method's own bulk volume. The bicrystal's mesh has 12 k-points (9 in HSE06), a Gaussian smearing of 0.01 eV is extrapolated to none, and the smooth cutoff's middle is 450 eV in r²SCAN, 390 eV in HSE06 and 450 eV in PBEsol. The search for lower electronic states was on for these energies.", "search": "Potentials only proposed the structures. 2,497 trials, many with annealing, varied the grains' slide and the boundary's number of atoms, in repeats of up to 2 coincidence cells. Most ran on Tersoff's and Kumagai's potentials for silicon, scaled to this lattice, and the learned potential PET-MAD ranked the best. The first two searches, which were independent, ended on the same energy. No other form came close on the potential, and r²SCAN relaxed this one. The cut is the weakest that the potential found among 123 flat and wavy ones.", "lab_check": "Our energies of semiconductors' boundaries have no lab check, as we found no usable measurement in Si or Ge.", "our_tests": "These are of samples from all our crystals. Of 62 boundaries searched again, about three times as long and from other seeds, 4 fell by 3 to 5% in energy and no other by over 1%. In 30, grains 1.7 times as thick changed the energy by 1.3% on average (at most 6.5%), and the excess volume by 0.03 Å (10% of its mean). Relaxing 13 again, with no symmetry and the program's own tolerances and test for saddles, left 12 within 0.5%, while one grain of the other transformed. On six, VASP's r²SCAN was within 3% of our DFT code's in the work of separation, and in the energy within 4%, or 0.003 J/m² for a twin of 0.02.", "doubts": ["Its work of separation is an upper bound, as a larger repeat or a further search may find a weaker cut.", "Some of these results are doubtful; see the notes after them."], "geometry": {"disorientation_deg": 60.0, "lower_grain's_directions": {"x": "[1-10]", "y": "[-1-1-2]"}, "r²SCAN_lattice_constants_A": [3.56, 3.56, 3.56], "in_series": ["the misorientation of the (111) twin, on other planes through [1-10], at 70.5° (the plane's inclination to (111))"]}, "boundary_energy_J_m2": {"r²SCAN": 3.313, "HSE06": 3.501, "PBEsol": 3.355}, "work_of_separation_J_m2": {"r²SCAN": 7.33, "HSE06": 7.9, "PBEsol": 7.55}, "agreement": "The methods agree on the sign of the boundary's energy, and span 6% of r²SCAN's value. The methods agree on the sign of the work of separation, and span 8% of r²SCAN's value.", "in_the_RPA": {"method": "The RPA on r²SCAN's orbitals, structure and lattice, with a screening cutoff of 400 eV, beside r²SCAN on the same coarse mesh. Its convergence wasn't tested.", "mesh": [3, 2, 1], "boundary_energy_J_m2": {"RPA": 3.615, "r²SCAN": 3.311}}, "r²SCAN_plain_faces": {"about": "r²SCAN relaxed the perfect crystal's slab, 14 Å thick or more and in its smallest repeat, at the flat cut on this plane that the potential found weakest. Where the grains' planes differ, it's the mean of their two slabs. They weren't rebuilt, and here lie well above the faces that the boundary's own cut leaves. The work to those faces is the work of that cleaving less the boundary's energy.", "work_of_cleaving_the_perfect_crystal_J_m2": 12.16, "work_of_separation_to_those_faces_J_m2": 8.85}, "r²SCAN_form": {"about": "A bond joins atoms within 1.93 Å. An atom is disturbed if its nearest shells, of twelve or more atoms, lie, as a root mean square, over a tenth of the shortest bond from their places in either grain. A hole's radius is the distance from its middle to the nearest nucleus. Counts are for one boundary.", "excess_volume_A3_per_A2": 0.29, "repeat_in_coincidence_cells": 2, "repeat's_area_A2": 32.9, "the_boundary's_plane_is": "no mirror or glide plane", "disturbed_atoms_per_nm2": 91.1, "net_bonds_missing_per_nm2": 3.0, "bonds_cut_in_separation_per_nm2": 24.3, "shortest_distances_A": {"bicrystal": {"C–C": 1.45}, "bulk": {"C–C": 1.54}}, "roomiest_hole's_radius_A": {"bicrystal": 1.87, "bulk": 1.54}}, "r²SCAN_sites": {"about": "The 12 most disturbed of the boundary's unlike sites, and then the bulk's.", "columns": ["element", "height_over_the_boundary_A", "in_each_repeat", "bonds", "shortest_bond_A", "mean_bond_A", "voronoi_volume_A3", "bader_charge_e", "moment_muB"], "rows": [["C", -0.26, 1, 4, 1.56, 1.58, 6.4, -0.01, 0.0], ["C", -0.26, 1, 4, 1.56, 1.58, 6.4, -0.01, 0.0], ["C", -0.27, 1, 4, 1.56, 1.58, 6.3, 0.0, 0.0], ["C", -0.35, 1, 4, 1.56, 1.57, 6.0, -0.01, 0.0], ["C", 1.09, 1, 4, 1.56, 1.59, 6.5, -0.01, 0.0], ["C", 1.09, 1, 4, 1.56, 1.6, 6.5, -0.02, 0.0], ["C", -0.32, 1, 3, 1.46, 1.46, 7.4, -0.08, -0.49], ["C", -0.34, 1, 3, 1.45, 1.46, 7.1, -0.08, 0.49], ["C", -1.83, 1, 4, 1.54, 1.55, 5.9, -0.02, 0.0], ["C", 0.91, 1, 4, 1.53, 1.55, 5.8, 0.01, 0.0], ["C", -1.8, 1, 4, 1.54, 1.57, 6.1, -0.03, 0.0], ["C", 0.4, 1, 4, 1.46, 1.52, 5.5, 0.03, 0.0], ["C", "bulk", null, 4, 1.54, 1.54, 5.6, 0.0, 0.0]]}, "band_edges_eV": {"about": "The bicrystal's levels are of its sampled k-points alone, which can miss their extremes by tenths of an eV, and a level within about 0.05 eV of an edge can't be told from it. The grains' edges are the perfect crystal's, aligned by the potentials at the atoms in their middles, and where the grains differ, the edge nearer to midgap is taken, and their offset alone narrows the cell's gap. A level beyond its edge, or a gap wider than the crystal's, comes from that sampling or the thin grains, and means only that no level was found in the gap there.", "r²SCAN": {"gap": 1.81, "the_perfect_crystal's_gap": 4.36, "highest_filled_level_over_the_valence_edge": -0.1, "lowest_empty_level_over_the_conduction_edge": -2.56, "upper_grain's_edges_over_the_lower's": -0.1}, "HSE06": {"gap": 2.62, "the_perfect_crystal's_gap": 5.36, "highest_filled_level_over_the_valence_edge": -0.07, "lowest_empty_level_over_the_conduction_edge": -2.71, "upper_grain's_edges_over_the_lower's": -0.09}, "PBEsol": {"gap": 0.82, "the_perfect_crystal's_gap": 4.03, "highest_filled_level_over_the_valence_edge": 0.21, "lowest_empty_level_over_the_conduction_edge": -2.87, "upper_grain's_edges_over_the_lower's": -0.14}}, "r²SCAN_structure": {"about": "The relaxed bicrystal, in Cartesian Å. One boundary lies at z = 12.62, and the other at about 0.", "cell": [[5.035, 0.0, 0.0], [-1.259, 6.54, 0.0], [1.26, 3.557, 25.245]], "atoms": ["C 0.03 5.16 0.56", "C 2.48 5.16 0.56", "C 3.78 4.27 0.58", "C 0.00 1.54 0.63", "C 2.52 1.57 0.64", "C 1.26 4.18 0.66", "C 0.01 5.77 2.05", "C 2.51 5.76 2.05", "C 0.00 1.46 2.08", "C 2.52 1.47 2.09", "C 3.78 3.70 2.11", "C 1.26 3.67 2.13", "C 3.78 6.51 2.54", "C 1.26 6.52 2.55", "C 3.78 2.20 2.59", "C 1.26 2.19 2.60", "C 0.00 4.37 2.69", "C 2.52 4.36 2.69", "C 3.78 6.53 4.12", "C 1.26 6.53 4.12", "C 3.78 2.19 4.14", "C 1.26 2.18 4.15", "C 0.00 4.36 4.19", "C 2.52 4.36 4.19", "C 3.78 0.72 4.63", "C 1.26 0.72 4.64", "C 2.52 2.91 4.67", "C 0.00 2.91 4.67", "C 1.26 5.09 4.69", "C 3.78 5.09 4.69", "C 2.52 7.26 6.19", "C 0.00 7.26 6.19", "C 0.00 2.90 6.21", "C 2.52 2.90 6.21", "C 1.26 5.10 6.22", "C 3.78 5.10 6.22", "C 5.03 1.45 6.71", "C 2.52 1.44 6.71", "C 1.26 3.64 6.72", "C 3.78 3.64 6.72", "C 2.52 5.82 6.74", "C 0.00 5.82 6.74", "C 5.03 1.45 8.24", "C 2.52 1.45 8.24", "C 3.78 3.63 8.26", "C 1.26 3.63 8.26", "C 2.52 5.82 8.29", "C 0.00 5.82 8.30", "C 1.26 2.18 8.74", "C 3.78 2.18 8.74", "C 2.52 4.36 8.78", "C 0.00 4.35 8.79", "C 1.26 6.55 8.81", "C 3.78 6.55 8.81", "C 1.26 2.18 10.24", "C 3.78 2.17 10.24", "C 2.52 4.35 10.33", "C 0.00 4.34 10.34", "C 1.26 6.56 10.38", "C 3.78 6.57 10.39", "C 2.52 2.87 10.80", "C 5.03 2.84 10.82", "C 1.26 5.07 10.84", "C 3.78 5.08 10.85", "C 0.01 7.32 10.88", "C 2.51 7.31 10.88", "C 2.52 2.36 12.27", "C 1.26 4.97 12.29", "C 3.78 5.00 12.30", "C 5.03 2.27 12.35", "C 0.03 7.92 12.36", "C 2.48 7.92 12.37", "C 2.51 4.83 13.01", "C 5.04 4.79 13.02", "C 2.52 3.33 13.50", "C 5.04 3.28 13.53", "C 0.41 7.22 13.71", "C 2.11 7.23 13.71", "C 2.48 5.80 14.20", "C 0.04 5.79 14.21", "C 3.77 3.10 14.37", "C 1.27 3.09 14.38", "C 0.05 8.19 14.89", "C 2.47 8.19 14.89", "C 3.78 5.58 15.03", "C 1.26 5.50 15.09", "C 3.77 4.09 15.56", "C 1.26 4.07 15.58", "C 3.78 7.93 15.70", "C 1.26 7.97 15.80", "C 3.78 6.51 16.25", "C 1.26 6.50 16.28", "C 5.03 3.84 16.42", "C 2.52 3.84 16.43", "C 3.77 8.92 16.93", "C 1.26 8.93 16.97", "C 5.03 6.26 17.12", "C 2.52 6.26 17.12", "C 5.03 4.80 17.63", "C 2.52 4.81 17.63", "C 0.00 8.68 17.80", "C 2.52 8.68 17.81", "C 5.03 7.23 18.31", "C 2.52 7.23 18.32", "C 1.26 4.56 18.49", "C 3.78 4.56 18.49", "C 1.25 3.11 19.00", "C 3.78 3.11 19.00", "C 1.25 6.99 19.17", "C 3.78 6.99 19.18", "C 1.26 5.53 19.69", "C 3.78 5.53 19.69", "C 2.51 2.87 19.85", "C 5.04 2.87 19.86", "C 1.25 7.96 20.37", "C 3.78 7.95 20.37", "C 2.52 5.29 20.54", "C 5.04 5.29 20.55", "C 2.51 3.84 21.05", "C 5.04 3.84 21.06", "C 2.51 7.71 21.21", "C 5.04 7.72 21.25", "C 2.51 6.26 21.74", "C 5.04 6.26 21.75", "C 3.78 3.60 21.90", "C 1.26 3.59 21.92", "C 2.52 8.67 22.38", "C 5.04 8.70 22.47", "C 3.77 6.03 22.59", "C 1.26 6.01 22.62", "C 3.78 4.59 23.09", "C 1.26 4.52 23.14", "C 1.31 8.45 23.29", "C 3.73 8.45 23.29", "C 3.77 7.00 23.80", "C 1.27 7.00 23.80", "C 5.00 4.31 23.97", "C 2.55 4.30 23.97", "C 1.67 9.41 24.46", "C 3.37 9.42 24.46", "C 5.04 6.81 24.64", "C 2.52 6.77 24.67", "C 5.03 5.31 25.15", "C 2.52 5.27 25.17"]}, "notes_on_the_results": {"doubts": ["Few or none of the search's random starts led straight to this form, so a lower one may well exist.", "The bicrystal was relaxed, and its form chosen, in an electronic state 1.05 eV above the one whose energy is given.", "In r²SCAN, HSE06 and PBEsol the bicrystal is spin-polarised.", "In r²SCAN, HSE06 and PBEsol the cleaved cell is spin-polarised."]}, "run_times": ["search for the boundary's low forms, on Tersoff's potential for silicon (in LAMMPS) and the learned potential PET-MAD, 2 runs: 1,000 to 1,278 s each on 16 vCPUs (AMD EPYC).", "search for the boundary's low forms, on Kumagai's potential for silicon (in LAMMPS) and the learned potential PET-MAD, 2 runs: 741 to 1,027 s each on 16 vCPUs (AMD EPYC).", "r²SCAN relaxation of the bulk, in our DFT code (2 atoms): 4 s on 16 vCPUs (AMD EPYC).", "r²SCAN relaxation of one form of the boundary, with single points of it and of the perfect crystal, in our DFT code (144 atoms): 99 s on 16 vCPUs (AMD EPYC 9755).", "r²SCAN single points of the bicrystal and the perfect crystal, in our DFT code (144 atoms): 158 s on 16 vCPUs (AMD EPYC).", "search for the weakest cut, on the learned potential PET-MAD (144 atoms): 154 s on 16 vCPUs (AMD EPYC).", "r²SCAN relaxation and single point of the cleaved cell, in our DFT code, 2 runs (42 to 144 atoms): 510 to 1,375 s each on 16 vCPUs (AMD EPYC, Intel Xeon).", "HSE06 relaxation of the bulk, in our DFT code (2 atoms): 16 s on 16 vCPUs (AMD EPYC).", "HSE06 single points of the bicrystal and the perfect crystal, in our DFT code (144 atoms): 39 s on one H100.", "HSE06 single point of the cleaved cell, in our DFT code (144 atoms): 68 s on one H100.", "PBEsol relaxation of the bulk, in our DFT code (2 atoms): 5 s on 16 vCPUs (AMD EPYC).", "PBEsol single points of the bicrystal and the perfect crystal, in our DFT code (144 atoms): 176 s on 16 vCPUs (Intel Xeon).", "PBEsol single point of the cleaved cell, in our DFT code (144 atoms): 947 s on 16 vCPUs (Intel Xeon).", "search for the perfect crystal's weakest flat cut, on the learned potential PET-MAD (14 atoms): 25 s on 8 vCPUs (AMD EPYC).", "r²SCAN relaxation and single point of the cleaved cell, in our DFT code (14 atoms): 96 s on 8 vCPUs (Intel Xeon).", "r²SCAN and RPA single points of the bicrystal and the perfect crystal, in our DFT code (144 atoms): 186 s on one H100."]}